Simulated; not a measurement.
{"reaction": "TaH3Cp2 + SiH4 → TaH2(SiH3)Cp2 + H2", "what": "Silylation in the gas: the SiH3 of SiH4 takes the place of H on Ta, and that leaves with its H.", "abbreviations": {"Cp": "cyclopentadienyl, C5H5"}, "about": "One reaction of two uncharged molecules in the gas. The first is a precursor for atomic layer or chemical vapour deposition, a fragment of one or the product of its earlier exchanges, and the other a co-reactant, etchant, by-product or radical that it may meet. Such reactions run where doses overlap, and are only analogues of those on a surface. The reaction was listed by rule, so the same pair may react faster in another way, and its molecules may never have been made. Each is taken as a monomer, though some, such as BH3 and many of Al's, dimerise. Formulas show which atoms are joined, and no multiple bonds.", "method": {"program": "PySCF 2.15.1, in Gaussian basis sets with density fitting. Elements beyond Kr have scalar-relativistic core potentials, and lighter ones no relativity.", "search": "The learned potential OrbMol-v2 searched each molecule's shapes, conformers and spins. It sought the path from random guesses with the bonds half made, and by drawing the free molecules together, and followed each saddle down on both sides. Isomers of one complex are taken to interconvert freely.", "structures": "The lowest few forms of each molecule and the lowest path's saddles were relaxed in ωB97X-D3(BJ), in def2-TZVP with def2-SVP on C and H. So were that path's intermediates, and the reactants' complex and the deepest one where the potential binds them by over 34 kJ/mol, in one whole spin. That functional also gave the harmonic vibrations (by finite differences), the dipoles, the Mayer bond orders and the Hirshfeld charges, whose free atoms are spherical, spin-restricted Hartree–Fock ones.", "energies": "Single points on those structures in def2-TZVPD, with no counterpoise correction. ωB97M-V is the main method, and each molecule has the spin that is lowest in it. Open shells are unrestricted, and so is a singlet saddle, pair's complex or molecule with a partly filled d shell, where ωB97X-D3(BJ) finds that lower. Those states were tested for stability only in that functional, from which the others start. The d⁰ molecules of Cr, Ru and Os were tested too, unless a doubt says otherwise, but are taken as open shells only where all four functionals prefer that by 8 kJ/mol or more, since exact exchange favours it. Other singlet molecules are restricted and untested. r²SCAN has no exact exchange, and usually puts barriers too low. Spin–orbit coupling is left out, but for the levels of free O, OH and halogen atoms, which are from separate first-order PBE0 runs in our DFT code.", "thermal_terms": "Ideal gases at 1 bar, of rigid rotors with unscaled harmonic vibrations, each in one conformer. The entropy of modes under about 100 cm⁻¹ is damped by Grimme's formula. All the methods share these terms."}, "known_errors": ["Against measurements on small molecules, ωB97M-V missed three of our five marks. Its reaction enthalpies are off by 7 kJ/mol on average (8%) in 27 cases with no transition metal, which passed, and by 20 (24%) in 14 with one, which missed. Its 16 rates of abstraction are off threefold on average, which passed. Its 12 other rates are off twentyfold, and their changes between like cases by 106%, which missed. The worst are its only two of transition metals: Ti(NMe2)4 with NH3 is ten million times too slow, for no known reason, and Fe(CO)4 with H2, which changes spin, 20,000 times too fast. Its 20 activation energies are off by 7 kJ/mol (42%), which missed. In that order CCSD(T), which lacks that Ti case, is off by 6%, 16%, elevenfold, eightfold and 21%. Four more cases have no calculated rate. Nearly all the rates are of silanes and germanes, and none is of Mo, W, Ru, Rh or Ir, nor of an exchange between centres, a silylation, an addition to an oxo or a transfer of O.", "In 47 random cases with a rate, most of them small, a separate search from other random starts gave one over ten times higher in 1 (2%), by 300,000 times, and over ten times lower in 2.", "DFT refines only the potential's lowest saddle for a stage, unless that fails. "], "molecules": {"TaH3Cp2": {"spin": "singlet", "reacting_bonds": ["Ta–H 1.77 Å, order 0.92"], "charges_e": ["Ta +0.25"], "dipole_D": 2.84, "symmetry_number": 2}, "SiH4": {"spin": "singlet", "reacting_bonds": ["H–Si 1.48 Å, order 0.96"], "dipole_D": 0.0, "symmetry_number": 12}, "TaH2(SiH3)Cp2": {"search": "This form is from a further search, which started from a minimum that was met in seeking a path to it. It's 1 kJ/mol under the first search's in ωB97M-V, from which the path was sought.", "spin": "singlet", "reacting_bonds": ["Ta–Si 2.58 Å, order 0.92"], "charges_e": ["Ta +0.25"], "dipole_D": 5.2, "symmetry_number": 1}, "H2": {"spin": "singlet", "reacting_bonds": ["H–H 0.76 Å, order 1.00"], "dipole_D": 0.0, "symmetry_number": 2}}, "reaction_enthalpy_at_298_K_kJ_mol": {"ωB97M-V": -25.7, "PW6B95-D3(BJ)": -34.2, "PBE0-D3(BJ)": -35.2, "r²SCAN-D4": -26.6, "range": "9.5 kJ/mol, 31% of their mean size", "signs": "agree"}, "of_which_zero_point_kJ_mol": -7.2, "reaction_entropy_at_298_K_J_mol_K": -21.3, "ωB97M-V_reaction_free_energy_at_1_bar_kJ_mol": {"100 °C": -17.3, "200 °C": -15.1, "300 °C": -13.0, "400 °C": -11.1}, "paths": [{"whole_spin": "singlet", "tries": 276, "path": "The lowest found, which DFT didn't confirm whole, so it has no rate. A lower one may exist.", "stages": [{"no_saddle_in_DFT": "The potential has one between the reactants' complex and the products' complex. DFT converged one from it, but its descents didn't reach those minima.", "electronic_energy_of_the_potentials_saddle_over_the_free_reactants_kJ_mol": {"ωB97M-V": 144.0, "PW6B95-D3(BJ)": 121.2, "PBE0-D3(BJ)": 123.2, "r²SCAN-D4": 125.6, "range": "22.8 kJ/mol, 18% of their mean size", "signs": "agree"}}]}], "doubts": ["Some of these results are doubtful; see the notes after them."], "notes_on_the_results": {"doubts": ["On the potential the singlet saddle's descent towards the products stops in a strained form, about 172 kJ/mol over them. The way between the two wasn't sought, so the barrier may be higher.", "On the potential the singlet saddle's descent towards the reactants stops in a strained form, about 109 kJ/mol over them. The way between the two wasn't sought, so the barrier may be higher."]}, "run_times": ["search over shapes, conformers and spins, with the learned potential OrbMol-v2, 3 runs (2 to 24 atoms): 12 to 188 s each on 4 vCPUs (AMD EPYC, Intel Xeon).", "ωB97X-D3(BJ) relaxations and vibrations, and single points in four functionals, in PySCF, 3 runs (24 to 27 atoms): 2,384 to 5,793 s each on 8 vCPUs (AMD EPYC, Intel Xeon).", "ωB97X-D3(BJ) relaxations and vibrations, and single points in four functionals, in PySCF, 2 runs (2 to 5 atoms): 8 to 24 s each on 4 vCPUs (AMD EPYC).", "search over shapes, conformers and spins, with the learned potential OrbMol-v2 (27 atoms): 276 s on 16 vCPUs (AMD EPYC).", "search for a reaction's path, with the learned potential OrbMol-v2, 2 runs (29 atoms): 2,571 to 2,751 s each on 16 vCPUs (AMD EPYC, Intel Xeon).", "ωB97X-D3(BJ) saddle search and vibrations, and single points in four functionals, in PySCF (29 atoms): 19,342 s on 16 vCPUs (Intel Xeon)."]}